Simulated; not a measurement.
{"formula": "Bi2ZnO6", "space_group": "P4_2/mnm", "property": "plasma frequency and Fermi velocity", "method": {"name": "r²SCAN", "program": "The DFT code and BoltzTraP2 26.3.1", "known_error": "In our tests on 28 metals, its plasma frequencies missed the measured ones by 13% in the median and were mostly too high, most of all in the magnets Fe and FeSn, at 1.7 and 2.6 times the measured."}, "notes": ["BoltzTraP2 interpolated the bands from 1470 irreducible k-points. The sums over the Fermi surface are at 300 K, without spin–orbit coupling. The plasma frequency is Drude's, unscreened. All electrons are taken to have one mean free path λ, which isn't calculated. Correlations that make electrons heavier are left out."], "caution": "Some of these results are doubtful; see the notes after them.", "structure": {"cell": {"a": 4.853, "c": 9.78}, "sites": [["Bi", "4e", 0, 0, 0.3328], ["Zn", "2a", 0, 0, 0], ["O", "4f", 0.3029, 0.3029, 0], ["O", "8j", 0.3074, 0.3074, 0.3346]], "relaxed_in": "r²SCAN", "starting_structure": "a guess, made by putting other elements into another crystal's structure, and relaxing or resizing it with learned potentials"}, "values": {"plasma_frequency_eV": 0.65, "rms_fermi_velocity_1e5_m_per_s": 2.39, "resistivity_times_mean_free_path_1e-16_ohm_m2": 433, "lowest_plasma_frequency_eV": 0.64, "highest_plasma_frequency_eV": 0.65, "resistivity_times_mean_free_path_along_best_axis_1e-16_ohm_m2": 381, "resistivity_times_mean_free_path_along_worst_axis_1e-16_ohm_m2": 596}, "ground_state": {"method": "r²SCAN", "program": "dft", "energy_above_hull_meV_per_atom": 48, "magnetic_order": "none"}, "notes_on_the_results": {"notes": ["The plasma frequency is 0.65 eV in the ab plane and 0.64 along c, with a root mean square of 0.65. On their own k-mesh, these sums have 0.036 states per eV and atom at the Fermi level.", "The resistivity times λ is 381 × 10⁻¹⁶ Ω m² in the ab plane and 596 along c, with a harmonic mean of 433.", "In this method it has few carriers, whose number rests on a slight overlap of the bands, so these figures are only rough.", "The remaining notes are on the crystal's structure and ground state.", "The ground state's bands, in r²SCAN, touch or overlap only slightly, and that functional can close a real gap."]}, "run_times": {"this_property": ["r²SCAN single point with band energies, 10 runs (18 atoms, 192 k-points): from 9 s (bands at 42 k-points) to 40 s (bands at 735 k-points) on 16 vCPUs (AMD EPYC), summing to 3.7 min.", "BoltzTraP2, band interpolation and Boltzmann transport, 5 runs (18 atoms, 5 bands): from 3 s (42 irreducible k-points) to 19 s (1,470 irreducible k-points) on 4 vCPUs (AMD EPYC), summing to 33 s.", "Together these used 61 vCPU-minutes."]}}